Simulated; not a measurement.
{"property": "wetting of a surface by a metal: the energies of its first pseudomorphic layers", "metal": "Os", "substrate": "TiN(111), with a full layer of O in the places of the next N", "series": ["Whole layers on TiN(111), with a full layer of O in the places of the next N, by the metal", "Whole layers of Os, by the substrate"], "slab": "The slab was cut from the bulk crystal, with 7 atomic layers, of which 4 are Ti. The lowest 3 are held at the bulk's places. A held layer of O covers its back. Its cell has 9 atoms. The full, ordered layer is an idealised ending.", "method": "Plane-wave PAW DFT, with a dipole correction, a 16×16 k-mesh and 0.15 eV of Gaussian smearing, from which the energies are extrapolated to none. r²SCAN+rVV10 (cutoff 570 eV) chose the structures. PBEsol (510 eV), rev-vdW-DF2 (510 eV) and RPBE (510 eV) relaxed those again wherever they give a value, with no wider search. All are on r²SCAN+rVV10's lattice. In the DFT code each final energy had a search for lower electronic states with collinear spins, which doesn't try every magnetic order. There is no spin–orbit, zero-point or thermal term, and no vibrations were calculated. The free atom is in each method's lowest state, which needn't be the real atom's.", "search": "Each layer has one atom in the face's smallest cell. It was relaxed from several symmetric places on each of the lowest stacks so far. Each method then relaxed the best again from a shifted start with no symmetry, while the other places may be saddles. The face's smallest cell allows nothing with a longer period, such as a slightly denser or looser layer, a dislocation, a ripple, or an alloy or antiferromagnetic order within a layer, any of which could lie lower. The clean face is unreconstructed too, which favours wetting where the real one reconstructs.", "definitions": "A layer's energy is the best stack's with it less the best without it, for each atom, over the unstrained bulk metal. If the first is negative, a whole layer is lower than large islands on this bare surface, so the metal wets it in equilibrium. If it's positive, this pseudomorphic layer alone doesn't wet.", "known_errors": "This method missed our own mark against measurements. In r²SCAN+rVV10 the first layer's sign gave the observed growth in 29 of 35 pairs, and wrongly said 'wets' in 1 and 'does not wet' in 5, while guessing that metals alone are wetted gets 29. Most of the latter misses are cobalt's. Real growth needn't be in equilibrium, and no nitride or carbide was among those pairs. On twelve of their own faces, metals' layers, which should be zero, were within 0.04 eV of it (about 1% of their cohesive energies). The smallest cell can hold a layer that isn't stable. ", "layers'_energies_over_the_bulk_metal_eV": {"layer 1": {"r²SCAN+rVV10": 3.61, "PBEsol": 3.69, "rev-vdW-DF2": 3.42, "RPBE": 3.35}, "layer 2": {"r²SCAN+rVV10": -0.35, "PBEsol": -0.45, "rev-vdW-DF2": -0.49, "RPBE": -0.52}, "layer 3": {"r²SCAN+rVV10": 0.35, "PBEsol": 0.35, "rev-vdW-DF2": 0.27, "RPBE": 0.23}}, "agreement_on_the_sign": {"layer 1": "all 4 methods agree", "layer 2": "all 4 methods agree", "layer 3": "all 4 methods agree"}, "first_layer's_change_of_the_surface_energy_J_per_m2": {"r²SCAN+rVV10": 7.49, "PBEsol": 7.65, "rev-vdW-DF2": 7.09, "RPBE": 6.94}, "first_layer's_binding_against_free_atoms_eV": {"r²SCAN+rVV10": 4.95, "PBEsol": 5.77, "rev-vdW-DF2": 5.29, "RPBE": 4.25}, "free_atom's_unpaired_electrons": {"r²SCAN+rVV10": 4.0, "PBEsol": 4.0, "rev-vdW-DF2": 4.0, "RPBE": 4.0}, "bulk_metal_cohesive_energy_eV": {"r²SCAN+rVV10": 8.56, "PBEsol": 9.46, "rev-vdW-DF2": 8.71, "RPBE": 7.6}, "in_r²SCAN+rVV10": {"surface_cell_ang": [[2.587, -1.494], [0.0, 2.987]], "bulk_metal": "hcp, with a = 2.731 Å and c = 4.309 Å", "principal_strains_of_the_layers_percent": {"against its own hcp (0001)": [9.4, 9.4]}, "clean_slab": {"work_function_eV": 5.64}, "with 1 layer": {"neighbours_beneath_from_the_first_layer_up": ["1 O at 1.96 Å, and straight above O at a depth of 1.96 Å"], "top_layer's_other_places_over_this_one_eV": {"3 O at 3.38 Å and 1 Ti at 3.86 Å, and straight above Ti at a depth of 3.86 Å": 0.54}, "bader_charges_from_the_first_layer_up_e": [0.27], "Hirshfeld_moments_from_the_first_layer_up_muB": [1.05], "top_layer's_d_band_centre_within_-10_to_8_eV_of_the_Fermi_level_eV": -1.15, "work_function_eV": 4.97, "atoms_ang": ["O 0.000 0.000 2.000", "Ti 1.725 0.000 2.950", "N 0.862 1.494 4.170", "Ti 0.000 0.000 5.389", "N 1.725 0.000 6.616", "Ti 0.862 1.493 7.848", "N 0.000 0.000 9.056", "Ti 1.725 -0.001 10.225", "O 0.863 1.493 11.340", "Os 3.450 -2.989 13.303"]}, "with 2 layers": {"neighbours_beneath_from_the_first_layer_up": ["1 O at 2.09 Å, and straight above O at a depth of 2.09 Å", "3 Os at 2.55 Å, and straight above N at a depth of 6.23 Å"], "bader_charges_from_the_first_layer_up_e": [0.31, -0.04], "Hirshfeld_moments_from_the_first_layer_up_muB": [0.0, 0.0], "top_layer's_d_band_centre_within_-10_to_8_eV_of_the_Fermi_level_eV": -1.67, "work_function_eV": 4.99, "atoms_ang": ["O 0.000 0.000 2.000", "Ti 1.725 0.000 2.950", "N 0.862 1.494 4.170", "Ti 0.000 0.000 5.389", "N 1.725 0.000 6.611", "Ti 0.863 1.493 7.846", "N 0.000 -0.001 9.062", "Ti 1.725 -0.001 10.233", "O 0.863 1.492 11.325", "Os 3.451 -2.990 13.413", "Os 5.176 -5.977 15.294"]}, "with 3 layers": {"neighbours_beneath_from_the_first_layer_up": ["1 O at 2.07 Å, and straight above O at a depth of 2.07 Å", "3 Os at 2.61 Å, and straight above N at a depth of 6.29 Å", "3 Os at 2.60 Å, and straight above Os at a depth of 3.90 Å"], "bader_charges_from_the_first_layer_up_e": [0.2, 0.19, -0.12], "Hirshfeld_moments_from_the_first_layer_up_muB": [0.0, 0.0, 0.0], "top_layer's_d_band_centre_within_-10_to_8_eV_of_the_Fermi_level_eV": -1.5, "work_function_eV": 4.97, "atoms_ang": ["O 0.000 0.000 2.000", "Ti 1.725 0.000 2.950", "N 0.862 1.494 4.170", "Ti 0.000 0.000 5.389", "N 1.724 0.000 6.612", "Ti 0.862 1.494 7.846", "N 0.000 0.000 9.060", "Ti 1.724 0.000 10.232", "O 0.862 1.494 11.324", "Os 3.449 -2.987 13.391", "Os 5.174 -5.974 15.350", "Os 6.036 -7.467 17.295"]}}, "run_times": ["r²SCAN+rVV10 relaxation of a clean slab (9 atoms): 68 s on 16 vCPUs (AMD EPYC).", "r²SCAN+rVV10 relaxation of whole layers, with the search for lower states, in the DFT code, 20 runs (10 to 12 atoms): 212 to 725 s each on 8 vCPUs (AMD EPYC).", "r²SCAN+rVV10 relaxation of whole layers from a shifted start, with no symmetry, in the DFT code, 3 runs (10 to 12 atoms): 60 to 147 s each on 8 vCPUs (AMD EPYC).", "PBEsol relaxation of a clean slab (9 atoms): 6 s on 16 vCPUs (AMD EPYC).", "PBEsol relaxation of whole layers, with the search for lower states, in the DFT code, 3 runs (10 to 12 atoms): 120 to 130 s each on 8 vCPUs (AMD EPYC).", "PBEsol relaxation of whole layers from a shifted start, with no symmetry, in the DFT code, 3 runs (10 to 12 atoms): 52 to 91 s each on 8 vCPUs (AMD EPYC).", "rev-vdW-DF2 relaxation of a clean slab (9 atoms): 8 s on 16 vCPUs (AMD EPYC).", "rev-vdW-DF2 relaxation of whole layers, with the search for lower states, in the DFT code, 3 runs (10 to 12 atoms): 118 to 164 s each on 8 vCPUs (AMD EPYC, Intel Xeon).", "rev-vdW-DF2 relaxation of whole layers from a shifted start, with no symmetry, in the DFT code, 3 runs (10 to 12 atoms): 43 to 84 s each on 8 vCPUs (AMD EPYC).", "RPBE relaxation of a clean slab (9 atoms): 7 s on 16 vCPUs (AMD EPYC).", "RPBE relaxation of whole layers, with the search for lower states, in the DFT code, 3 runs (10 to 12 atoms): 101 to 134 s each on 8 vCPUs (AMD EPYC).", "RPBE relaxation of whole layers from a shifted start, with no symmetry, in the DFT code, 3 runs (10 to 12 atoms): 52 to 70 s each on 8 vCPUs (AMD EPYC).", "r²SCAN+rVV10 single point of a clean slab, with the search for lower states, in the DFT code (9 atoms): 57 s on 16 vCPUs (AMD EPYC).", "r²SCAN+rVV10 states of a free atom in the DFT code (1 atoms): 363 s on 8 vCPUs (AMD EPYC).", "r²SCAN+rVV10 relaxation of a bulk metal in the DFT code (2 atoms): 18 s on 8 vCPUs (AMD EPYC).", "PBEsol single point of a clean slab, with the search for lower states, in the DFT code (9 atoms): 28 s on 16 vCPUs (AMD EPYC).", "PBEsol states of a free atom in the DFT code (1 atoms): 35 s on 8 vCPUs (AMD EPYC).", "PBEsol relaxation of a bulk metal in the DFT code (2 atoms): 10 s on 8 vCPUs (AMD EPYC).", "rev-vdW-DF2 single point of a clean slab, with the search for lower states, in the DFT code (9 atoms): 32 s on 16 vCPUs (AMD EPYC).", "rev-vdW-DF2 states of a free atom in the DFT code (1 atoms): 53 s on 8 vCPUs (AMD EPYC).", "rev-vdW-DF2 relaxation of a bulk metal in the DFT code (2 atoms): 13 s on 8 vCPUs (AMD EPYC).", "RPBE single point of a clean slab, with the search for lower states, in the DFT code (9 atoms): 29 s on 16 vCPUs (AMD EPYC).", "RPBE states of a free atom in the DFT code (1 atoms): 70 s on 8 vCPUs (AMD EPYC).", "RPBE relaxation of a bulk metal in the DFT code (2 atoms): 11 s on 8 vCPUs (AMD EPYC)."]}